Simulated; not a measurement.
{"series": "Local modes of v_Sc–H_i in bixbyite Sc₂O₃, by charge", "what_changes": "the charge", "about": "These values are gathered from the members' own records, and the series may have further members that aren't given here. A pair of members is compared in the methods that have both. The methods disagree on it if two put it in opposite orders, each by more than any stated margin, and it's otherwise too close to tell if one is within that margin. Signs are counted likewise. A percentage is null where the mean size is within the margin. Agreement between methods doesn't show that they're right.", "quantities": [{"quantity": "the harmonic wavenumber of the highest local vibrational mode of the defect's light atoms and their neighbours, in cm⁻¹", "methods_and_checks": ["Plane-wave PAW DFT in VASP, by finite displacements, in cells of 64 to 224 sites. Each method relaxes the defect itself, on one fixed lattice. A mode counts as local only outside the host's phonon bands, so a defect with none may still vibrate faster than one whose mode lies in a gap between them. Another method's value is for the mode that is highest in r²SCAN, though it may not be that method's own highest. It's r²SCAN's value times their ratio, which may be from a smaller cell or fewer k-points. A small v is a vacancy. For modes of H, r²SCAN passed a check against 43 measured lines, mostly stretches, in Si, Ge, III–V and II–VI compounds and oxides. Taking the anharmonic fundamental where one is given, it was 3.3% off on average and 12% at worst, and its changes between defects in one host were 15% off, with the right sign in all 61 that were over 3%. Ten of those stretches have only a harmonic value, which was 5% too high on average. With the same anharmonic shifts, HSE06 was about 4% off (mostly too high), PBEsol 6% (mostly too low) and RPBE 3%."], "members": [{"member": "-2", "note": "In r²SCAN it lies 384% above the host's phonon bands. The light atom with the largest share is H (94%), which is nearest to O at 0.98 Å.", "r²SCAN": 3402.0, "HSE06": 3485.0, "PBEsol": 3145.0, "RPBE": 3239.0}, {"member": "0", "note": "In r²SCAN it lies 391% above the host's phonon bands. The light atom with the largest share is H (94%), which is nearest to O at 0.98 Å.", "r²SCAN": 3454.0, "HSE06": 3535.0, "PBEsol": 3223.0, "RPBE": 3306.0}], "agreement": {"margin": 10.0, "all methods": {"on_each_member's_sign": {"agree": 2, "disagree": 0}, "on_each_pair's_order": {"agree": 1, "disagree": 0}}, "HSE06 against r²SCAN": {"on_each_member's_sign": {"agree": 2, "disagree": 0}, "on_each_pair's_order": {"agree": 1, "disagree": 0}, "mean_difference": 82.0, "mean_absolute_difference_as_percent_of_the_mean_size": 2.4, "mean_absolute_difference_in_changes_between_members_as_percent_of_their_mean_size": 3.8}, "PBEsol against r²SCAN": {"on_each_member's_sign": {"agree": 2, "disagree": 0}, "on_each_pair's_order": {"agree": 1, "disagree": 0}, "mean_difference": -244.0, "mean_absolute_difference_as_percent_of_the_mean_size": 7.1, "mean_absolute_difference_in_changes_between_members_as_percent_of_their_mean_size": 50.0}, "RPBE against r²SCAN": {"on_each_member's_sign": {"agree": 2, "disagree": 0}, "on_each_pair's_order": {"agree": 1, "disagree": 0}, "mean_difference": -156.0, "mean_absolute_difference_as_percent_of_the_mean_size": 4.5, "mean_absolute_difference_in_changes_between_members_as_percent_of_their_mean_size": 28.8}}}]}